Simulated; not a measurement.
{"formula": "SrIr2Ga2", "space_group": "Fddd", "property": "Bader charges", "method": {"name": "r²SCAN, with Bader's analysis of the density", "program": "our DFT code", "known_error": "In our tests on over 100 crystals, our DFT code's and VASP's mean charges of an element differed by 0.01 e in the median, and by about 0.3 e at most, in perchlorates, where our DFT code's match a calculation with all the electrons."}, "notes": ["A Bader charge is not an oxidation state: in a salt it's usually smaller, and in an alloy it also counts how the atoms share the space.", "Our own script averages the atoms' charges, and gives any maximum of the density on a bond between two like atoms of a non-metal or metalloid to those atoms.", "Electrons between the atoms, as in an electride, count as an atom's unless the density has a maximum there.", "The values leave out spin–orbit coupling."], "caution": "The crystal's structure or ground state is in some doubt; see the notes after the results.", "values": {"mean_charges_e": {"Sr": 1.46, "Ir": -1.14, "Ga": 0.41}, "mean_basin_volumes_Å3": {"Sr": 18.8, "Ir": 25.6, "Ga": 16.0}}, "structure": {"origin_choice": 2, "cell": {"a": 5.797, "b": 10.445, "c": 13.5}, "sites": [["Sr", "8a", 0.125, 0.125, 0.125], ["Ir", "16g", 0.125, 0.125, 0.5082], ["Ga", "16f", 0.125, 0.4428, 0.125]], "relaxed_in": "r²SCAN", "starting_structure": "a guess, made by putting other elements into another crystal's structure, and relaxing or resizing it with learned potentials"}, "ground_state": {"method": "r²SCAN", "program": "our DFT code", "energy_above_hull_meV_per_atom": 0, "magnetic_order": "none"}, "notes_on_the_results": {"notes": ["The remaining notes are on the crystal's structure and ground state.", "The ground state's bands, in r²SCAN, touch or overlap only slightly, and that functional can close a real gap."]}, "run_times": {"this_property": ["Our DFT code, r²SCAN single point with Bader charges (10 atoms, 480 k-points): 42 s on 4 vCPUs (AMD EPYC)."]}}